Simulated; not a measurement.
{"series": "Paramagnetic defects on a site of Si in 3C-SiC, at the charge 0", "what_changes": "what is there (a small v is a vacancy)", "about": "These values are gathered from the members' own records, and the series may have further members that aren't given here. A pair of members is compared in the methods that have both. The methods disagree on it if two put it in opposite orders, each by more than any stated margin, and it's otherwise too close to tell if one is within that margin. Signs are counted likewise. A percentage is null where the mean size is within the margin. Agreement between methods doesn't show that they're right.", "quantities": [{"quantity": "the principal hyperfine coupling of ¹³C, for the shell and along the axis where it's largest in HSE06, in MHz", "methods_and_checks": ["These are calculated by DFT in VASP, in HSE06, a dielectric-dependent PBE0, r²SCAN and PBEsol, all at HSE06's static structure, with no spin–orbit coupling. Even in the hybrids, a small isotropic part can be off by tens of per cent or more for that reason, as each record's tests on radicals show. Each cell has one k-point. For the same spin density a coupling goes as 1/S. Against measured couplings, HSE06's median error in size was 7% for nuclei other than transition-metal guests' own, which passed our check, and 39% for those, which missed it: d³ and d⁵ ions were too small, and the d⁷ and d⁸ ions of Co, Ni and Cu too large."], "members": [{"member": "Ag_Si, S = 3/2", "note": "its own record has a further note", "HSE06": 40.9, "DD-PBE0": 37.4, "r²SCAN": 48.7}, {"member": "Au_Si, S = 3/2", "note": "its own record has a further note", "HSE06": 33.7, "DD-PBE0": 30.7, "r²SCAN": 40.9}, {"member": "B_Si, S = 1/2", "note": "its own record has a further note", "HSE06": 188.0, "DD-PBE0": 175.0, "r²SCAN": 228.0}, {"member": "Be_Si, S = 1", "note": "another state is close; its own record has a further note", "HSE06": 73.4, "DD-PBE0": 65.5, "r²SCAN": 82.1}, {"member": "Co_Si, S = 1/2", "note": "no value for PBEsol, whose state differs from HSE06's; its own record has a further note", "HSE06": -73.4, "DD-PBE0": -39.9, "r²SCAN": -22.9}, {"member": "Cr_Si, S = 1", "note": "its own record has a further note", "HSE06": -25.9, "DD-PBE0": -21.4, "r²SCAN": -20.0}, {"member": "Cu_Si, S = 3/2", "note": "its own record has a further note; the PAW file's error in its metal's a is large", "HSE06": 44.6, "DD-PBE0": 40.1, "r²SCAN": 47.0}, {"member": "Fe_Si, S = 2", "note": "has opposed spins; its own record has a further note", "HSE06": -19.7, "DD-PBE0": -15.3, "r²SCAN": -13.3}, {"member": "Ga_Si, S = 1/2", "note": "its own record has a further note", "HSE06": 89.4, "DD-PBE0": 73.7, "r²SCAN": 80.0}, {"member": "Ir_Si, S = 1/2", "note": "its own record has a further note; the PAW file's error in its metal's a is large", "HSE06": 14.7, "DD-PBE0": 14.6, "r²SCAN": 14.9}, {"member": "Mg_Si, S = 1", "note": "its own record has a further note. The energy changes little in HSE06 as the spin is shared otherwise among its atoms, so a real centre may share it otherwise, or show an average.", "HSE06": 72.4, "DD-PBE0": 65.2, "r²SCAN": 85.4}, {"member": "Mn_Si, S = 3/2", "note": "its own record has a further note", "HSE06": -22.8, "DD-PBE0": -17.6, "r²SCAN": -16.2}, {"member": "Mo_Si, S = 1", "note": "its own record has a further note", "HSE06": -14.4, "DD-PBE0": -13.3, "r²SCAN": -10.4}, {"member": "Ni_Si, S = 1", "note": "its own record has a further note; the PAW file's error in its metal's a is large", "HSE06": 44.3, "DD-PBE0": 39.3, "r²SCAN": 47.2, "PBEsol": 34.3}, {"member": "Pt_Si, S = 1", "note": "another state is close; its own record has a further note; the PAW file's error in its metal's a is large", "HSE06": 25.2, "DD-PBE0": 22.5, "r²SCAN": 29.3, "PBEsol": 16.0}, {"member": "Rh_Si, S = 1/2", "note": "its own record has a further note", "HSE06": 19.9, "DD-PBE0": 16.5, "r²SCAN": 19.0, "PBEsol": 9.27}, {"member": "Sc_Si, S = 1/2", "note": "its own record has a further note", "HSE06": 168.0, "DD-PBE0": 151.0, "r²SCAN": 199.0, "PBEsol": 104.0}, {"member": "V_Si, S = 1/2", "note": "its own record has a further note", "HSE06": -20.9, "DD-PBE0": -18.9, "r²SCAN": -18.5}, {"member": "W_Si, S = 1", "note": "its own record has a further note; the PAW file's error in its metal's a is large", "HSE06": -14.4, "DD-PBE0": -13.3, "r²SCAN": -10.2}, {"member": "Zn_Si, S = 1", "note": "its own record has a further note", "HSE06": 57.9, "DD-PBE0": 51.9, "r²SCAN": 63.5, "PBEsol": 38.9}]}, {"quantity": "the principal hyperfine coupling of ²⁹Si, for the shell and along the axis where it's largest in HSE06, in MHz", "methods_and_checks": ["These are calculated by DFT in VASP, in HSE06, a dielectric-dependent PBE0, r²SCAN and PBEsol, all at HSE06's static structure, with no spin–orbit coupling. Even in the hybrids, a small isotropic part can be off by tens of per cent or more for that reason, as each record's tests on radicals show. Each cell has one k-point. For the same spin density a coupling goes as 1/S. Against measured couplings, HSE06's median error in size was 7% for nuclei other than transition-metal guests' own, which passed our check, and 39% for those, which missed it: d³ and d⁵ ions were too small, and the d⁷ and d⁸ ions of Co, Ni and Cu too large."], "members": [{"member": "Ag_Si, S = 3/2", "note": "its own record has a further note", "HSE06": 6.33, "DD-PBE0": 5.48, "r²SCAN": 5.85, "PBEsol": 3.64}, {"member": "Au_Si, S = 3/2", "note": "its own record has a further note", "HSE06": 4.33, "DD-PBE0": 3.59, "r²SCAN": 3.93, "PBEsol": 2.07}, {"member": "B_Si, S = 1/2", "note": "its own record has a further note", "HSE06": 28.2, "DD-PBE0": 25.2, "r²SCAN": 27.1, "PBEsol": 18.1}, {"member": "Be_Si, S = 1", "note": "another state is close; its own record has a further note", "HSE06": 13.3, "DD-PBE0": 11.6, "r²SCAN": 12.4, "PBEsol": 7.92}, {"member": "Co_Si, S = 1/2", "note": "no value for PBEsol, whose state differs from HSE06's; its own record has a further note", "HSE06": -27.5, "r²SCAN": -22.9}, {"member": "Cr_Si, S = 1", "note": "its own record has a further note", "DD-PBE0": -17.0, "r²SCAN": -18.6, "PBEsol": -19.2}, {"member": "Cu_Si, S = 3/2", "note": "its own record has a further note; the PAW file's error in its metal's a is large", "HSE06": 5.27, "DD-PBE0": 4.45, "r²SCAN": 4.82, "PBEsol": 2.76}, {"member": "Fe_Si, S = 2", "note": "has opposed spins; its own record has a further note", "HSE06": -10.3, "DD-PBE0": -10.0, "r²SCAN": -10.3, "PBEsol": -9.11}, {"member": "Ga_Si, S = 1/2", "note": "its own record has a further note", "HSE06": 23.3, "DD-PBE0": 18.8, "r²SCAN": 17.8, "PBEsol": 10.1}, {"member": "Ir_Si, S = 1/2", "note": "its own record has a further note; the PAW file's error in its metal's a is large", "DD-PBE0": -8.13, "r²SCAN": -8.0, "PBEsol": -3.35}, {"member": "Mg_Si, S = 1", "note": "its own record has a further note. The energy changes little in HSE06 as the spin is shared otherwise among its atoms, so a real centre may share it otherwise, or show an average.", "HSE06": 14.7, "DD-PBE0": 12.9, "r²SCAN": 13.4, "PBEsol": 8.9}, {"member": "Mn_Si, S = 3/2", "note": "its own record has a further note", "HSE06": -13.3, "DD-PBE0": -13.4, "r²SCAN": -14.3, "PBEsol": -12.7}, {"member": "Mo_Si, S = 1", "note": "its own record has a further note", "HSE06": -27.0, "DD-PBE0": -27.8, "r²SCAN": -29.3, "PBEsol": -28.4}, {"member": "Ni_Si, S = 1", "note": "its own record has a further note; the PAW file's error in its metal's a is large", "HSE06": -9.33, "DD-PBE0": -10.1, "r²SCAN": -7.86, "PBEsol": -6.18}, {"member": "Pt_Si, S = 1", "note": "another state is close; its own record has a further note; the PAW file's error in its metal's a is large", "HSE06": 2.98, "DD-PBE0": 2.18, "r²SCAN": 2.77, "PBEsol": 0.58}, {"member": "Rh_Si, S = 1/2", "note": "its own record has a further note", "HSE06": -10.1, "DD-PBE0": -8.49, "r²SCAN": -7.88, "PBEsol": -3.36}, {"member": "Sc_Si, S = 1/2", "note": "its own record has a further note", "HSE06": 28.6, "DD-PBE0": 25.0, "r²SCAN": 25.4, "PBEsol": 15.6}, {"member": "V_Si, S = 1/2", "note": "its own record has a further note", "HSE06": -27.3, "DD-PBE0": -29.3, "r²SCAN": -32.6}, {"member": "W_Si, S = 1", "note": "its own record has a further note; the PAW file's error in its metal's a is large", "HSE06": -32.5, "DD-PBE0": -33.2, "r²SCAN": -34.6}, {"member": "Zn_Si, S = 1", "note": "its own record has a further note", "HSE06": 11.5, "DD-PBE0": 10.2, "r²SCAN": 10.8, "PBEsol": 7.39}]}]}